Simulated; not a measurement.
{"title": "Later ligand exchange, on hydroxylated monoclinic HfO₂(-111), with 2.3 terminal OH and 2.3 bridging OH per nm²: first HfCl₄ binds at O–H and loses Cl as HCl; then the grafted group loses Cl as HCl to another O–H; and in this step the grafted group loses Cl as HCl to another O–H", "sort": "later ligand exchange", "series": [{"series": "on several surfaces: first HfCl₄ binds at X–H and loses Cl as HCl; then the grafted group loses Cl as HCl to another X–H; and in this step the grafted group loses Cl as HCl to another X–H", "what_changes": "the surface", "here": "hydroxylated monoclinic HfO₂(-111), with 2.3 terminal OH and 2.3 bridging OH per nm²"}, {"series": "on hydroxylated monoclinic HfO₂(-111), with 2.3 terminal OH and 2.3 bridging OH per nm²: first HfL₄ binds at O–H and loses L as HL; then the grafted group loses L as HL to another O–H; and in this step the grafted group loses L as HL to another O–H", "what_changes": "the ligand L", "here": "Cl"}, {"series": "on hydroxylated monoclinic HfO₂(-111), with 2.3 terminal OH and 2.3 bridging OH per nm²: HfCl₄ loses one Cl after another, the first as it arrives from the gas", "what_changes": "the number of ligands already lost", "here": 2}], "method": "The structures were to be converged with r²SCAN+rVV10 on a slab, in the DFT code, after any search for them with a learned potential.", "no_result": "No path was searched, since hydroxylated monoclinic HfO₂(-111), with 2.3 terminal OH and 2.3 bridging OH per nm², carrying the product of O–H* + HfCl₄ → O–HfCl₃* + HCl, and then of O–H* + O–HfCl₃* → (O)₂HfCl₂* + HCl had no such ligand or site within reach.", "run_times": ["search for the lowest product with the learned potential PET-MAD and D3(BJ), 2 runs (129 to 131 atoms): 494 to 595 s each on 16 vCPUs (AMD EPYC).", "first guesses at the step's saddles with the learned potential PET-MAD and D3(BJ), 2 runs (129 to 131 atoms): 490 to 587 s each on 16 vCPUs (AMD EPYC, Intel Xeon).", "relaxations with a learned potential, and not DFT, 2 runs (127 to 129 atoms): 21 to 31 s each on one shared H100.", "checks of the proposed structures with the learned potential PET-MAD and D3(BJ), 2 runs (129 to 131 atoms): 30 to 40 s each on 8 vCPUs (AMD EPYC).", "r²SCAN+rVV10 relaxation, with the learned potential PET-MAD choosing the steps, 9 runs (126 to 129 atoms): 44 to 93 s each on 16 vCPUs (AMD EPYC).", "r²SCAN+rVV10 single point, with a search for lower electronic states, 9 runs (126 to 129 atoms): 99 to 176 s each on 16 vCPUs (AMD EPYC).", "r²SCAN+rVV10 relaxation of a molecule in the DFT code, with the learned potential PET-MAD choosing the steps (5 atoms): 17 s on 8 vCPUs (AMD EPYC).", "r²SCAN+rVV10 single point of a molecule in the DFT code, with a search for lower electronic states (5 atoms): 31 s on 8 vCPUs (AMD EPYC)."]}